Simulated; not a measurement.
{"formula": "EuGe3I8", "space_group": "P3m1", "property": "Bader charges", "method": {"name": "r²SCAN+rVV10, with Bader's analysis of the density", "program": "our DFT code", "known_error": "In our tests on over 100 crystals, our DFT code's and VASP's mean charges of an element differed by 0.01 e in the median, and by about 0.3 e at most, in perchlorates, where our DFT code's match a calculation with all the electrons."}, "notes": ["Sites are numbered by element in the order of the structure's list, and are given only where an element's atoms differ by 0.05 e or more.", "A Bader charge is not an oxidation state: in a salt it's usually smaller, and in an alloy it also counts how the atoms share the space.", "Our own script averages the atoms' charges, and gives any maximum of the density on a bond between two like atoms of a non-metal or metalloid to those atoms.", "The values leave out spin–orbit coupling.", "The remaining notes are on the crystal's structure and ground state.", "r²SCAN can make the volume of a compound of divalent Eu 5% too small.", "r²SCAN puts europium's filled 4f states too high, so the real gap may be much wider than r²SCAN's.", "The ground state's two gaps alone don't show whether spin–orbit coupling has inverted the bands.", "With spin–orbit coupling a gap in r²SCAN+rVV10 is usually too narrow, unless the bands are inverted, so it needn't be nearer the real one than the gap without.", "r²SCAN+rVV10 can choose the wrong magnetic order, or give one to a crystal that really has none."], "caution": "The crystal's structure or ground state is in some doubt; see the notes after the results.", "structure": {"cell": {"a": 4.308, "c": 27.806}, "sites": [["Eu", "1a", 0, 0, 0], ["Ge", "1a", 0, 0, 0.2551], ["Ge", "1b", "1/3", "2/3", 0.5], ["Ge", "1b", "1/3", "2/3", 0.7443], ["I", "1a", 0, 0, 0.4385], ["I", "1a", 0, 0, 0.6828], ["I", "1b", "1/3", "2/3", 0.1936], ["I", "1b", "1/3", "2/3", 0.9287], ["I", "1c", "2/3", "1/3", 0.0713], ["I", "1c", "2/3", "1/3", 0.3166], ["I", "1c", "2/3", "1/3", 0.5616], ["I", "1c", "2/3", "1/3", 0.8058]], "relaxed_in": "r²SCAN+rVV10", "starting_structure": "a guess, made by putting other elements into another crystal's structure, and relaxing or resizing it with learned potentials"}, "values": {"mean_charges_e": {"Eu": 1.42, "Ge": 0.76, "I": -0.46}, "charges_of_unlike_sites_e": {"I1": -0.38, "I2": -0.38, "I3": -0.38, "I4": -0.71, "I5": -0.71, "I6": -0.38, "I7": -0.38, "I8": -0.38}, "mean_basin_volumes_Å3": {"Eu": 21.0, "Ge": 19.6, "I": 45.8}}, "ground_state": {"method": "r²SCAN+rVV10", "program": "our DFT code", "energy_above_hull_meV_per_atom": 18, "magnetic_order": "ferromagnetic", "kind_of_order_is_decided_in_this_method": false}, "notes_on_the_results": {"notes": ["The remaining notes are on the crystal's structure and ground state.", "The magnetic order is undecided, since the lowest states are too close to rank with confidence."]}, "run_times": {"this_property": ["Our DFT code, r²SCAN+rVV10 single point with Bader charges (12 atoms, 162 k-points, spin-polarised): 1.7 min on 16 vCPUs (Intel Xeon)."]}}